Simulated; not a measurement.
{"material": "amorphous Si₁₄Ge₅Te₅₉.₁Se₂₁.₉", "family": "chalcogenide glasses", "design": {"Ge": 5, "As": 0, "Sb": 0, "Si": 14, "Ga": 0, "chalcogens": {"Te": 73, "Se": 27}}, "nominal_atomic_percent": {"Si": 14, "Ge": 5, "Te": 59.13, "Se": 21.87}, "method": "One small cell of this glass, which a learned potential quenched from the melt. r²SCAN-D3 in the DFT code relaxed the atoms without spin, in a cell whose volume the potential had set, and HSE06 was run on the result. A gap lies between a cell's highest filled and lowest empty levels at Γ. The gap without tail states leaves about four orbitals per hundred atoms out of each band. The formation energy is from the elements' crystals, with no correction. The quench is many orders of magnitude faster than any real melt's, and the glass has no hydrogen or pores, so a deposited film may be denser or lighter. This composition may crystallise or unmix when it is really melted. In tests r²SCAN-D3 lowered the potential's resting cells by 20 to 75 meV/atom, so the potential's structures are approximate.", "check_against_measurements": "None of these values has been checked against measurements.", "atoms_in_the_cell": {"Ge": 4, "Se": 17, "Si": 11, "Te": 46}, "shows_crystalline_order": false, "formation_energy_ev_per_atom": -0.053, "r2scan_gap_ev": 0.761, "r2scan_gap_without_tail_states_ev": 1.209, "hse06_gap_ev": 1.039, "hse06_gap_without_tail_states_ev": 1.604, "relaxation": {"converged": true, "steps": 22, "energy_change_ev": -2.582, "largest_force_left_ev_per_angstrom": 0.036}, "structure_from_the_learned_potential": {"cubic_cell_side_angstrom": 14.077, "positions_angstrom": {"Ge": [[2.421, 7.281, 4.325], [6.48, 4.563, 4.821], [0.42, 13.184, 9.074], [12.08, 1.221, 7.512]], "Se": [[3.677, 1.797, 5.084], [6.907, 10.276, 10.643], [3.885, 12.155, 4.483], [2.281, 5.119, 5.335], [4.567, 8.27, 4.598], [9.847, 2.097, 7.599], [7.527, 2.466, 10.516], [9.666, 9.933, 8.489], [5.042, 4.547, 2.871], [2.286, 12.707, 10.514], [3.691, 0.475, 1.528], [7.682, 2.487, 4.638], [3.999, 10.974, 7.61], [0.791, 0.077, 3.486], [1.684, 13.88, 7.179], [6.578, 8.209, 7.409], [8.638, 13.35, 9.086]], "Si": [[9.639, 3.167, 5.594], [7.875, 8.746, 9.227], [6.818, 0.328, 10.006], [3.088, 0.036, 3.704], [3.17, 3.657, 3.796], [8.86, 11.331, 10.12], [1.508, 1.144, 1.597], [5.341, 6.575, 8.416], [3.332, 12.954, 8.481], [4.35, 8.615, 2.355], [6.759, 1.971, 12.614]], "Te": [[5.956, 6.353, 10.89], [12.282, 7.084, 8.269], [13.553, 8.72, 10.332], [4.149, 11.089, 1.885], [11.427, 9.069, 12.305], [0.65, 11.933, 13.741], [12.857, 11.505, 1.623], [12.629, 3.506, 14.031], [13.052, 11.202, 8.291], [0.068, 6.211, 11.667], [12.119, 5.062, 10.155], [5.109, 0.654, 8.195], [7.587, 9.628, 0.252], [9.296, 10.591, 3.831], [2.168, 7.483, 1.725], [6.233, 7.406, 1.137], [11.376, 2.595, 3.814], [8.663, 6.668, 10.391], [10.972, 9.243, 5.524], [11.577, 5.915, 0.932], [1.289, 2.508, 10.705], [2.864, 7.142, 8.304], [3.757, 4.053, 10.972], [12.935, 8.6, 3.566], [10.493, 2.901, 12.382], [10.241, 14.052, 3.692], [2.672, 8.407, 12.544], [3.238, 9.453, 9.728], [1.406, 3.629, 1.936], [11.026, 13.529, 1.093], [9.973, 9.098, 1.572], [4.843, 3.414, 13.416], [4.349, 10.496, 13.148], [13.544, 3.063, 6.408], [8.157, 6.429, 4.157], [8.613, 2.17, 0.235], [0.288, 0.61, 13.533], [1.528, 3.667, 8.216], [6.008, 13.645, 12.256], [5.557, 4.337, 7.299], [12.42, 5.671, 3.532], [0.749, 8.722, 5.638], [11.97, 12.968, 6.305], [9.721, 5.618, 6.268], [10.53, 11.644, 11.991], [12.763, 0.829, 10.039]]}}, "structure_relaxed_by_dft": {"cubic_cell_side_angstrom": 14.077, "positions_angstrom": {"Ge": [[2.142, 7.339, 4.357], [6.535, 4.702, 4.772], [0.425, 13.191, 9.069], [12.042, 1.213, 7.486]], "Se": [[3.685, 1.951, 5.116], [7.145, 10.193, 10.697], [4.875, 12.569, 4.587], [1.884, 5.103, 5.224], [4.287, 8.313, 4.699], [9.898, 2.252, 7.768], [7.532, 2.292, 10.654], [9.847, 9.907, 8.514], [4.951, 4.647, 2.942], [2.32, 12.913, 10.496], [4.316, 0.72, 1.525], [7.565, 2.519, 4.728], [4.384, 11.121, 7.863], [1.484, 13.745, 3.248], [1.619, 13.719, 7.095], [6.76, 8.335, 7.37], [8.342, 13.212, 8.716]], "Si": [[9.572, 3.111, 5.656], [8.05, 8.687, 9.224], [6.735, 0.238, 9.924], [3.721, 0.099, 3.702], [3.064, 3.706, 3.822], [8.925, 11.423, 9.987], [2.039, 0.999, 1.505], [5.395, 6.76, 8.304], [3.369, 13.04, 8.42], [4.217, 8.617, 2.426], [6.511, 1.737, 12.635]], "Te": [[5.981, 6.643, 10.818], [12.621, 7.059, 8.971], [13.485, 8.857, 10.921], [4.312, 11.061, 1.87], [11.172, 9.419, 12.389], [0.178, 11.939, 13.818], [12.616, 12.209, 1.899], [12.231, 3.326, 0.165], [12.887, 11.258, 8.483], [0.784, 4.915, 11.733], [12.268, 5.038, 10.842], [4.951, 0.911, 8.303], [7.35, 9.296, 0.108], [8.897, 10.546, 3.927], [1.939, 7.568, 1.753], [6.063, 7.19, 1.308], [11.307, 2.175, 4.069], [8.714, 6.559, 10.355], [11.02, 9.417, 5.356], [12.146, 6.119, 0.189], [1.675, 2.599, 10.409], [2.916, 7.308, 8.295], [4.071, 4.179, 10.705], [12.838, 8.7, 3.285], [10.096, 2.645, 12.753], [9.89, 13.53, 3.767], [2.255, 8.481, 12.738], [3.195, 9.63, 9.705], [1.472, 3.422, 1.889], [10.163, 13.366, 1.068], [9.741, 9.337, 1.572], [4.666, 3.362, 13.236], [4.352, 10.158, 13.235], [13.514, 2.758, 6.004], [8.291, 6.413, 3.933], [8.087, 1.982, 0.53], [0.725, 0.558, 13.49], [1.586, 3.757, 7.907], [5.922, 13.396, 12.119], [5.673, 4.493, 7.254], [12.164, 6.039, 3.0], [0.384, 8.788, 5.665], [12.064, 12.892, 6.367], [9.802, 5.558, 6.114], [10.62, 12.037, 11.759], [12.824, 0.97, 9.956]]}}, "run_times": ["a learned potential's quench at 0.5 K/ps in LAMMPS, 4 melts to a run, 4 runs (399 to 401 atoms): 4,112 to 4,674 s each on 4 vCPUs (AMD EPYC).", "a learned potential's quench of 6 small cells in LAMMPS (79 atoms): 155 s on 4 vCPUs (AMD EPYC).", "r²SCAN-D3 relaxation, 6 runs (78 to 81 atoms): 165 to 406 s each on 16 vCPUs (AMD EPYC, Intel Xeon).", "r²SCAN-D3 single point, 6 runs (78 to 81 atoms): 8 to 37 s each on 16 vCPUs (AMD EPYC, Intel Xeon).", "HSE06 single point, 6 runs (78 to 81 atoms): 26 to 61 s each on 16 vCPUs (AMD EPYC, Intel Xeon)."]}